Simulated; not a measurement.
{"property": "binding of a point defect to a dislocation", "host": "Ta", "host_structure": "bcc", "dislocation": "1/2⟨111⟩ edge dislocation", "burgers_vector": "1/2⟨111⟩, 2.84 Å long", "line": "⟨112⟩", "glide_plane": "{110}", "defect": "Sc in place of Ta", "series": ["Substitutes for Ta, and its vacancy, at the 1/2⟨111⟩ edge dislocation in Ta, by defect", "Sc in place of Ta at the dislocations of Ta, by dislocation", "Substitutional Sc at the 1/2⟨111⟩ edge dislocation in bcc elements, by host"], "definition": "The defect's energy in the perfect crystal less that at its best place found at the core, each over the same cell without it, so that a positive value means attraction. The defect is defined by the atoms added and removed, and may take any shape.", "cell": "A periodic cell of 414 atoms, 8.0 Å long along the line, has two straight dislocations of opposite sign. Each lies 20 Å from the nearest other, and the cell was strained to cancel its mean normal stresses across the line, which leaves shear stresses of up to 0.3 GPa. One dislocation takes the defect.", "method": "Plane-wave PAW DFT in our DFT code, at 0 K, with no vibrations or spin–orbit coupling. Every run has a cutoff of 330 eV (the middle of its fade, and below the program's default for many elements), with our DFT code's larger frozen core for Ta, and Gaussian smearing of 0.25 eV. PBEsol relaxed the structures, at its own lattice. The values in r²SCAN and RPBE are single points on those, scaled to each one's own volume. Each supercell's energy follows our DFT code's search for lower electronic states, magnetic ones included. The reference is a perfect supercell of 216 atoms with the same length along the line. Forces are under 0.02 eV/Å, with the atoms over 11 Å across the line from the defect held, on a 1×1×2 k-mesh that is shifted by a quarter step. Half-shifted meshes of 2×2×8 and 3×3×8 in the two cells, run from the same moments with no new search, change PBEsol's binding by -0.03 eV, which is added to each method's value. They also decide between places within 0.08 eV.", "search": "At the core the learned potential PET-MAD made 47 relaxations, from unlike sites and from random leaps. DFT relaxed 6 structures: the lowest of those and some sites picked for their strain or bonding. The perfect crystal was searched likewise, with 1 in DFT.", "known_errors": "This kind of calculation narrowly missed its check against measurements. r²SCAN gave 9 of 13 bindings within a factor of 1.5 (median error 18%), while H in Al, N in Fe, O in Ta and Ag in Al were 36 to 70% too weak. Differences between like cases had 13 of 16 signs right, but a median error of 53%, where 50% was allowed. That covers only the hosts Al, Fe, Ni, Cu, Ag, Ta and W. In a test with embedded-atom potentials, this cell bound a vacancy 8% more strongly in W and 2% more strongly in Fe than a cell over twice as wide. In 5 DFT repeats, a line at least half as long again changed the binding by 0.015 eV (3%) on average. In 11 random cases, a search twice as wide and from another seed changed none by over 0.03 eV (3%). On nine bindings in Al, Cu, Mo and W, eight of them in smaller cells, r²SCAN in VASP differed by 0.012 eV (2%) on average, and by at most 0.035 eV (9%). On 27 in Al, Nb and Ta it differed by 0.029 eV (4%) on average, and most for Fe, whose moments differed too: by 0.12 eV (14%) in Ta, and by 0.23 eV in Nb, where our DFT code found no binding. In 58 tests of r²SCAN, PBEsol and RPBE on small cells, these settings gave forces within 0.5% of those at 600 eV with the default cores.", "binding_energy_eV": {"PBEsol": 0.68, "r²SCAN": 0.67, "RPBE": 0.65}, "agreement": "All find attraction. They span 0.03 eV, or 5% of their mean size.", "by_place": {"about": "PBEsol's binding at each unlike place that it relaxed, on the relaxations' mesh, plus the finer meshes' change of the best place's binding. So the other rows can be 0.1 eV off.", "columns": ["x from the core's middle (Å)", "y", "the clean site's volume (% over the crystal's)", "nearest atoms", "binding (eV)"], "rows": [[-0.5, 1.8, 11.4, "14 Ta at 2.88–3.48 Å", 0.68], [0.5, 1.8, 11.5, "14 Ta at 2.88–3.47 Å", 0.69], [1.5, 1.8, 10.3, "14 Ta at 2.87–3.56 Å", 0.62], [-1.7, -0.6, -3.3, "11 Ta at 2.60–3.24 Å", 0.09], [-14.5, 0.0, -0.3, "14 Ta at 2.89–3.29 Å", -0.02, "between the dislocations"], [0.0, -3.1, -3.8, "14 Ta at 2.75–3.37 Å", -0.07]]}, "structures_in_PBEsol": {"about": "Of the main states. Atoms are given in Å from the guest, with z along the line, and at the core y normal to {110}. The crystal's nearest neighbours are 2.84 Å apart. A Löwdin charge depends on its basis, and suits only a comparison of the two places.", "clean_core": {"atoms_unlike_the_crystal's_by_common_neighbour_analysis_in_8.04_ang_of_line": {"other": 13}}, "at_the_core": {"ang_from_the_core's_middle": 1.9, "side": "away from the extra half-plane (stretched)", "clean_site's_Voronoi_volume_percent_over_the_crystal's": 11.4, "nearest_atoms": "14 Ta at 2.88–3.48 Å", "ang_off_its_site": 0.08, "host_atoms_that_moved_over_0.3_bonds": 0, "Lowdin_charge_e": 0.37, "moment_added_to_the_cell_muB": 0.0, "atoms": ["Sc 0.00 0.00 0.00", "Ta 1.05 2.31 -1.35", "Ta -1.02 2.33 1.36", "Ta -0.38 -2.49 -1.43", "Ta 0.49 -2.49 1.39", "Ta -1.18 -0.02 -2.80", "Ta 1.20 -0.04 2.80", "Ta -3.27 0.11 -0.04", "Ta 3.29 0.06 0.06", "Ta 2.02 2.25 1.36", "Ta -2.00 2.28 -1.36", "Ta -2.10 -2.41 1.15", "Ta -2.20 0.04 2.62", "Ta 2.22 0.01 -2.61", "Ta 2.20 -2.44 -1.15", "Ta -2.96 -2.31 -1.49", "Ta 3.06 -2.36 1.51"]}, "in_the_perfect_crystal": {"nearest_atoms": "14 Ta at 2.90–3.28 Å", "ang_off_its_site": 0.0, "host_atoms_that_moved_over_0.3_bonds": 0, "Lowdin_charge_e": 0.31, "moment_added_to_the_cell_muB": 0.0, "atoms": ["Sc 0.00 0.00 0.00", "Ta 0.96 -2.37 -1.36", "Ta -0.96 0.00 -2.74", "Ta -0.96 2.38 1.36", "Ta 0.97 0.00 2.74", "Ta 2.90 0.00 0.00", "Ta -2.91 0.00 0.00", "Ta -0.96 -2.38 1.37", "Ta 0.96 2.38 -1.37", "Ta 1.90 0.00 -2.66", "Ta -1.90 0.00 2.66", "Ta -1.89 -2.32 -1.34", "Ta 1.89 2.32 1.34", "Ta 1.90 -2.32 1.34", "Ta -1.90 2.32 -1.34"]}}, "run_times": ["PBEsol relaxation of the host alone in the dipole's cell, with a search for lower electronic states, in our DFT code (414 atoms): 88 s on one H200.", "a search of a defect's sites and shapes, with the learned potential PET-MAD, 2 runs (216 to 414 atoms): 111 to 173 s each on 16 vCPUs (AMD EPYC).", "PBEsol relaxation of the defect in the dipole's cell, with a search for lower electronic states, in our DFT code, 6 runs (414 atoms): 82 to 88 s each on one H100.", "PBEsol single point of the host alone in the dipole's cell, on a finer mesh, in our DFT code (414 atoms): 34 s on one H100.", "PBEsol single point of the defect in the dipole's cell, on a finer mesh, in our DFT code, 3 runs (414 atoms): 33 s each on one H100.", "r²SCAN single point of the defect in the dipole's cell, with a search for lower electronic states, in our DFT code (414 atoms): 130 s on one H100.", "r²SCAN single point of the host alone in the dipole's cell, with a search for lower electronic states, in our DFT code (414 atoms): 118 s on one H100.", "RPBE single point of the defect in the dipole's cell, with a search for lower electronic states, in our DFT code (414 atoms): 69 s on one H100.", "RPBE single point of the host alone in the dipole's cell, with a search for lower electronic states, in our DFT code (414 atoms): 64 s on one H200.", "PBEsol relaxation of the host alone in the perfect supercell, with a search for lower electronic states, in our DFT code (216 atoms): 687 s on 16 vCPUs (AMD EPYC).", "PBEsol relaxation of the defect in the perfect supercell, with a search for lower electronic states, in our DFT code (216 atoms): 28 s on one H100.", "PBEsol single point of the host alone in the perfect supercell, on a finer mesh, in our DFT code (216 atoms): 20 s on one H200.", "PBEsol single point of the defect in the perfect supercell, on a finer mesh, in our DFT code (216 atoms): 21 s on one H100.", "r²SCAN single point of the defect in the perfect supercell, with a search for lower electronic states, in our DFT code (216 atoms): 40 s on one H100.", "r²SCAN single point of the host alone in the perfect supercell, with a search for lower electronic states, in our DFT code (216 atoms): 1,145 s on 16 vCPUs (AMD EPYC).", "RPBE single point of the defect in the perfect supercell, with a search for lower electronic states, in our DFT code (216 atoms): 25 s on one H100.", "RPBE single point of the host alone in the perfect supercell, with a search for lower electronic states, in our DFT code (216 atoms): 814 s on 16 vCPUs (AMD EPYC)."]}